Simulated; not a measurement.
{"property": "local vibrational modes of a defect", "host": "wurtzite GaN", "formula": "GaN", "defect": "Al on a site of Ga paired with Be on a site of Ga", "symbol": "Al_Ga–Be_Ga", "charge": "0", "space_group_of_the_host": "P6_3mc", "series": ["Local modes of Be on a site of Ga paired with another defect, in wurtzite GaN", "Local modes of Al_Ga–Be_Ga in wurtzite GaN, by charge", "Local modes of Al_Ga–Be_Ga(0) across hosts"], "method": "Every value is calculated by DFT, and not measured, in the plane-wave PAW program VASP 6.6.1, and is in the meta-GGA r²SCAN unless it's under another method's name. The cell has 72 sites, on the lattice of r²SCAN in our DFT code, with one mean-value k-point, a cutoff of 500 eV and the PAW files Al, Be, Ga_d_GW and N_GW_new. Each run began with a rough one in PBEsol. The form and spin that it starts from were the lowest at this charge in HSE06, in a search of many sites, shapes and spins in our DFT code, on an earlier build, in which this charge is stable for some Fermi levels. That leaves out states whose carrier spreads into the host's bands. Such a search misses a lower form in about 4% of cases. r²SCAN relaxed that start, and moved each light atom (Be#1 and Al#2) by ±0.02 Å along three axes. The other force constants began as the perfect supercell's in r²SCAN, with guessed springs for new bonds. Those that a local mode needs were then calculated, by further moves along it, until at least 95% of it lay along calculated moves. That analysis is by our own code. To compare methods, the screened hybrid HSE06 and the GGAs PBEsol and RPBE were each set to relax the defect in that cell, and to move it there along the highest of those modes, up to three (only the highest of a degenerate set), allowing for a small change in their shape. All keep that one lattice. Each method's own would change its values. There is no dispersion term, spin–orbit coupling, temperature or zero-point expansion of the lattice.", "lab_check": "For modes of heavier atoms, r²SCAN passed a check against 45 measured lines in semiconductors, with none in an oxide. It found no mode for one. Its harmonic values of the rest were 2.0% off on average and 9% at worst, and its changes between defects in one host were 8% off, with the right sign in 269 of the 270 that were over 3%. HSE06 was about 2% off, and PBEsol and RPBE 3 to 4% too low. Over both H and heavier atoms, 45 isotope shifts were 4.6% off. Most of the measured lines were read in abstracts, reviews and tables, and no mode in a gap of the host's bands was among them.", "known_error": "In 95 defects in oxides, nitrides and other crystals with wide gaps, a cell of about twice this size changed local modes by 0.5% on average and 2.6% at most, but for one that relaxed otherwise. A 2×2×2 k-mesh changed those of about 120 defects by 0.2% on average and 3% at most. Harder PAW files at 950 eV changed 115 defects' modes by 0.5% on average and 7% at most. Moving every atom changed three defects' by at most 0.2%. A mode near a band's edge can count as local in one cell and not in another, and one can be missed if it's weakly localised, above all in a gap, or if it lies mostly on a displaced neighbour. Under 1,000 cm⁻¹ HSE06's values, which come from its forces, are now and then rough. ", "definitions": "A local mode here lies outside the perfect crystal's phonon bands (over 1% above their top, or in a gap and 2.5% clear of them), and has at least 30% of its kinetic energy on the light atoms and their neighbours. The defect's other atoms may have modes of their own, which are given apart, and only where they were calculated and lie over 2% above the bands. The point group is that of the atoms within about 3 Å of the defect, to 0.05 Å. Modes that it makes degenerate are given as one, at their mean, since the cell's shape and its k-points can split them, and can lower the point group too. Wavenumbers are harmonic unless they're called anharmonic, and are for each element's commonest isotope. Whether a mode shows in infrared absorption or Raman scattering isn't calculated. A light atom's force constants and own wavenumbers are with every other atom held, along its three principal axes, and aren't lines of a spectrum. Its quartiles are those of the wavenumbers among which its kinetic energy along that axis is shared once all atoms move. Inside the host's bands these are rough, since they rest mostly on the perfect crystal's force constants, and are no sharp lines. A small v is a vacancy.", "notes": ["In the search this charge was not stable in r²SCAN, so it may not occur in equilibrium.", "PBEsol has no values, as by our test it relaxed to another structure, or put the unpaired electrons elsewhere.", "RPBE has no values, as by our test it relaxed to another structure, or put the unpaired electrons elsewhere."], "structure_in_r²SCAN": {"shape": "One Be lies 0.33 Å from a 4-fold site of Ga, with 3 N at 1.72 to 1.73 Å. One Al lies on a 4-fold site of Ga, with 4 N at 1.88 to 1.91 Å. Those two atoms are 3.46 Å apart.", "point_group": "Cs", "atoms_Å": {"Be#1": "0.000 0.000 0.000", "Al#2": "-1.623 0.932 2.913", "N#3": "1.471 0.850 -0.273", "N#4": "-1.472 0.848 -0.274", "N#5": "0.000 -1.705 -0.274", "N#6": "-3.148 0.021 2.300", "N#7": "-0.043 0.021 2.450", "N#8": "-1.601 2.710 2.303", "N#9": "-1.596 0.916 4.822", "Ga#10": "-0.011 3.664 2.924", "Ga#11": "-3.178 -1.832 2.924"}, "largest_force_left_eV/Å": 0.008}, "electrons_in_r²SCAN": {"net_spin_μB": 1, "moments_in_the_atoms'_spheres_μB": {"N#7": 0.42}, "least_gap_within_one_spin_at_the_k_point_eV": 0.49, "energies_of_other_net_spins_above_it_unrelaxed_eV": {"3 μB": 3.59}}, "top_of_the_host's_phonon_bands_in_r²SCAN": "742 cm⁻¹, from the force constants of a perfect cell of 156 sites. Those lack the long-range field of the longest longitudinal optical waves, which may lie higher, or in a gap. Without that field a gap among the optical bands can also close, and a mode in it then isn't listed.", "local_modes": [{"r²SCAN_wavenumber_cm⁻¹": 756, "degeneracy": 1, "lies": "2% above the host's phonon bands, but so near them that the longest longitudinal optical waves, which the cell lacks, may reach it", "shares_of_its_kinetic_energy": {"Be#1": 0.43, "N#4": 0.12, "N#3": 0.11, "N#5": 0.05, "N#7": 0.02}, "moves_for_a_longest_of_1": {"Be#1": "1.00 -0.05 0.01", "Al#2": "0.07 0.00 0.04", "N#3": "-0.40 -0.05 -0.02", "N#4": "-0.41 0.08 0.02", "N#5": "-0.28 0.02 -0.01", "N#6": "0.01 0.01 -0.12", "N#7": "-0.17 0.05 0.01", "N#8": "-0.04 -0.08 -0.08", "N#9": "0.00 -0.01 -0.07"}, "changes_of_bonds_with_those_moves": {"Be#1–N#3": -1.19, "Be#1–N#4": 1.27, "Al#2–N#7": -0.21, "Al#2–N#9": -0.11}, "direction_of_Be#1's_move": "90° from the c axis", "by_method_cm⁻¹": {"r²SCAN": 756, "HSE06": 786}, "methods'_range_as_%_of_their_mean": 3.9}, {"r²SCAN_wavenumber_cm⁻¹": 751, "degeneracy": 1, "lies": "1% above the host's phonon bands, but so near them that the longest longitudinal optical waves, which the cell lacks, may reach it", "shares_of_its_kinetic_energy": {"Be#1": 0.4, "N#5": 0.11, "N#3": 0.08, "N#4": 0.08}, "moves_for_a_longest_of_1": {"Be#1": "0.05 1.00 0.00", "Al#2": "0.01 0.10 -0.01", "N#3": "-0.09 -0.35 -0.01", "N#4": "0.05 -0.35 -0.02", "N#5": "-0.02 -0.42 0.01", "N#6": "-0.09 -0.14 0.00", "N#7": "0.05 -0.14 0.00", "N#8": "-0.02 -0.06 0.08", "N#9": "0.00 -0.06 0.04"}, "changes_of_bonds_with_those_moves": {"Be#1–N#3": -0.79, "Be#1–N#4": -0.66, "Be#1–N#5": 1.4, "Al#2–N#6": 0.19, "Al#2–N#8": -0.18, "Al#2–N#7": 0.15}, "direction_of_Be#1's_move": "90° from the c axis", "by_method_cm⁻¹": {"r²SCAN": 751, "HSE06": 782}, "methods'_range_as_%_of_their_mean": 4.0}, {"r²SCAN_wavenumber_cm⁻¹": 450, "degeneracy": 1, "lies": "in the gap between the host's phonon bands, from 342 to 538 cm⁻¹", "shares_of_its_kinetic_energy": {"N#3": 0.3, "Be#1": 0.24, "N#5": 0.2, "N#4": 0.05}, "moves_for_a_longest_of_1": {"Be#1": "-0.66 -0.75 0.01", "N#3": "-0.64 -0.50 0.36", "N#4": "-0.30 -0.18 -0.09", "N#5": "-0.20 -0.64 -0.28"}, "direction_of_Be#1's_move": "90° from the c axis", "by_method_cm⁻¹": {"r²SCAN": 450, "HSE06": 453}, "methods'_range_as_%_of_their_mean": 0.5}, {"r²SCAN_wavenumber_cm⁻¹": 449, "degeneracy": 1, "lies": "in the gap between the host's phonon bands, from 342 to 538 cm⁻¹", "shares_of_its_kinetic_energy": {"N#4": 0.27, "Be#1": 0.23, "N#5": 0.17, "N#3": 0.07, "N#7": 0.03}, "moves_for_a_longest_of_1": {"Be#1": "0.73 -0.65 -0.18", "Al#2": "-0.05 0.02 0.15", "N#3": "0.39 -0.10 -0.19", "N#4": "0.67 -0.47 0.32", "N#5": "0.22 -0.58 -0.31", "N#6": "-0.05 0.00 0.09", "N#7": "-0.05 0.03 -0.28", "N#8": "-0.03 0.04 0.07", "N#9": "0.01 0.00 0.11"}, "changes_of_bonds_with_those_moves": {"Al#2–N#7": 0.1}, "direction_of_Be#1's_move": "80° from the c axis"}, {"r²SCAN_wavenumber_cm⁻¹": 440, "degeneracy": 1, "lies": "in the gap between the host's phonon bands, from 342 to 538 cm⁻¹", "shares_of_its_kinetic_energy": {"N#7": 0.42, "Be#1": 0.17, "Al#2": 0.12, "N#4": 0.08, "N#3": 0.02}, "moves_for_a_longest_of_1": {"Be#1": "-0.19 0.17 -0.75", "Al#2": "-0.18 0.11 0.32", "N#3": "-0.04 0.06 -0.21", "N#4": "-0.25 0.16 -0.33", "N#5": "-0.06 0.06 -0.18", "N#6": "-0.02 0.04 0.03", "N#7": "-0.16 0.10 -0.98", "N#8": "-0.04 0.00 0.03", "N#9": "0.04 -0.03 0.07"}, "changes_of_bonds_with_those_moves": {"Al#2–N#7": 0.34, "Al#2–N#9": -0.25}, "isotopes_in_r²SCAN": [{"change": "¹⁵N in place of ¹⁴N at N#7", "wavenumber_cm⁻¹": 434, "shift_cm⁻¹": -6.4}]}, {"r²SCAN_wavenumber_cm⁻¹": 395, "degeneracy": 1, "lies": "in the gap between the host's phonon bands, from 342 to 538 cm⁻¹", "shares_of_its_kinetic_energy": {"Al#2": 0.48, "Ga#11": 0.08, "N#6": 0.07, "N#8": 0.07, "Ga#10": 0.07}, "moves_for_a_longest_of_1": {"Al#2": "-0.49 -0.87 0.01", "N#6": "-0.40 -0.34 -0.15", "N#7": "-0.07 -0.12 -0.01", "N#8": "-0.09 -0.51 0.15", "N#9": "-0.08 -0.13 0.00", "Ga#10": "0.15 0.19 0.03", "Ga#11": "0.08 0.24 -0.03"}, "changes_of_bonds_with_those_moves": {"Al#2–N#6": -0.28, "Al#2–N#8": 0.3}, "direction_of_Al#2's_move": "89° from the c axis"}, {"r²SCAN_wavenumber_cm⁻¹": 386, "degeneracy": 1, "lies": "in the gap between the host's phonon bands, from 342 to 538 cm⁻¹", "motion": "It's shared by Be#1 and Al#2.", "shares_of_its_kinetic_energy": {"Al#2": 0.33, "Be#1": 0.26, "N#7": 0.08}, "moves_for_a_longest_of_1": {"Be#1": "-0.01 0.02 1.00", "Al#2": "-0.56 0.32 0.04", "N#3": "-0.01 0.00 0.12", "N#4": "0.00 0.00 0.15", "N#5": "0.00 0.02 0.13", "N#6": "-0.21 -0.02 -0.03", "N#7": "-0.35 0.20 -0.18", "N#8": "-0.09 0.18 -0.03", "N#9": "-0.06 0.04 -0.02"}, "changes_of_bonds_with_those_moves": {"Be#1–N#3": 0.14, "Be#1–N#4": 0.12, "Be#1–N#5": 0.14, "Al#2–N#6": -0.1, "Al#2–N#8": -0.1, "Al#2–N#7": 0.29}, "direction_of_Al#2's_move": "87° from the c axis"}, {"r²SCAN_wavenumber_cm⁻¹": 369, "degeneracy": 1, "lies": "in the gap between the host's phonon bands, from 342 to 538 cm⁻¹", "shares_of_its_kinetic_energy": {"Al#2": 0.37, "Be#1": 0.09, "N#9": 0.06}, "moves_for_a_longest_of_1": {"Be#1": "0.09 -0.09 -0.85", "Al#2": "-0.23 0.11 -0.97", "N#3": "0.02 -0.02 -0.11", "N#4": "0.09 -0.06 0.00", "N#5": "0.03 -0.04 -0.10", "N#6": "-0.17 -0.07 -0.21", "N#7": "-0.06 0.03 -0.23", "N#8": "-0.03 0.17 -0.20", "N#9": "0.02 -0.01 -0.58"}, "changes_of_bonds_with_those_moves": {"Be#1–N#3": -0.14, "Be#1–N#4": -0.12, "Be#1–N#5": -0.17, "Al#2–N#6": -0.2, "Al#2–N#8": -0.19, "Al#2–N#9": 0.4}, "direction_of_Al#2's_move": "15° from the c axis"}], "light_atoms_in_r²SCAN": [{"atom": "Be#1", "neighbours_Å": {"N#3": 1.72, "N#4": 1.721, "N#5": 1.726}, "principal_axes": [{"axis": "-1.00 0.04 -0.01", "force_constant_eV/Å²": 13.6, "own_wavenumber_cm⁻¹": 640, "quartiles_cm⁻¹": [450, 670, 760]}, {"axis": "0.04 1.00 -0.01", "force_constant_eV/Å²": 13.3, "own_wavenumber_cm⁻¹": 634, "quartiles_cm⁻¹": [450, 670, 750]}, {"axis": "0.01 -0.01 -1.00", "force_constant_eV/Å²": 4.48, "own_wavenumber_cm⁻¹": 368, "quartiles_cm⁻¹": [190, 390, 440]}]}, {"atom": "Al#2", "neighbours_Å": {"N#6": 1.879, "N#8": 1.881, "N#7": 1.881, "N#9": 1.909}, "principal_axes": [{"axis": "0.51 0.86 0.01", "force_constant_eV/Å²": 22.7, "own_wavenumber_cm⁻¹": 479, "quartiles_cm⁻¹": [400, 400, 630]}, {"axis": "0.79 -0.47 0.39", "force_constant_eV/Å²": 21.2, "own_wavenumber_cm⁻¹": 462, "quartiles_cm⁻¹": [280, 390, 620]}, {"axis": "0.34 -0.19 -0.92", "force_constant_eV/Å²": 17.2, "own_wavenumber_cm⁻¹": 416, "quartiles_cm⁻¹": [270, 370, 440]}]}], "bonds_by_method_Å": {"mean from Be#1 to N#3, N#4 and N#5": {"r²SCAN": 1.723, "HSE06": 1.714}, "mean from Al#2 to N#6, N#8, N#7 and N#9": {"r²SCAN": 1.888, "HSE06": 1.888}}, "host_crystal": {"primitive_cell_Å": ["3.1839 0.0000 0.0000", "-1.5920 2.7574 0.0000", "0.0000 0.0000 5.1846"], "supercell_matrices": {"72 sites": [[-2, 1, 1], [2, -1, 1], [3, 3, 1]]}}, "run_times": ["r²SCAN relaxation, force constants and local modes, in VASP, in the small cell (72 atoms): 13,787 s on 16 vCPUs (AMD EPYC).", "HSE06 relaxation and displacements, in VASP, in the small cell (72 atoms): 5,188 s on 32 vCPUs (AMD EPYC).", "PBEsol relaxation and displacements, in VASP, in the small cell (72 atoms): 2,394 s on 16 vCPUs (Intel Xeon).", "RPBE relaxation and displacements, in VASP, in the small cell (72 atoms): 2,683 s on 16 vCPUs (Intel Xeon).", "r²SCAN single point at another spin, in VASP, in the small cell (72 atoms): 231 s on 16 vCPUs (AMD EPYC)."]}